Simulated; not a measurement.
{"formula": "La3Ga5GeO14", "space_group": "P321", "property": "Bader charges", "method": {"name": "r²SCAN, with Bader's analysis of the density", "program": "our DFT code", "known_error": "In our tests on over 100 crystals, our DFT code's and VASP's mean charges of an element differed by 0.01 e in the median, and by about 0.3 e at most, in perchlorates, where our DFT code's match a calculation with all the electrons."}, "notes": ["Sites are numbered by element in the order of the structure's list, and are given only where an element's atoms differ by 0.05 e or more.", "A Bader charge is not an oxidation state: in a salt it's usually smaller, and in an alloy it also counts how the atoms share the space.", "Our own script averages the atoms' charges, and gives any maximum of the density on a bond between two like atoms of a non-metal or metalloid to those atoms.", "The remaining notes are on the crystal's structure and ground state.", "The gap in r²SCAN is typically 20 to 30% too narrow, by our tests."], "values": {"mean_charges_e": {"La": 2.24, "Ga": 1.92, "Ge": 2.53, "O": -1.35}, "charges_of_unlike_sites_e": {"Ga1": 1.86, "Ga2": 1.96}, "mean_basin_volumes_Å3": {"La": 18.9, "Ga": 8.4, "Ge": 6.3, "O": 13.8}}, "structure": {"cell": {"a": 8.234, "c": 5.067}, "sites": [["La", "3e", 0.4231, 0, 0], ["Ga", "2d", "1/3", "2/3", 0.4692], ["Ga", "3f", 0.7635, 0, 0.5], ["Ge", "1a", 0, 0, 0], ["O", "2d", "1/3", "2/3", 0.8245], ["O", "6g", 0.0785, 0.2122, 0.7731], ["O", "6g", 0.1491, 0.6946, 0.3064]], "relaxed_in": "r²SCAN", "starting_structure": "a guess, made by putting other elements into another crystal's structure, and relaxing or resizing it with learned potentials"}, "ground_state": {"method": "r²SCAN", "program": "our DFT code", "energy_above_hull_meV_per_atom": 0, "magnetic_order": "none"}, "run_times": {"this_property": ["Our DFT code, r²SCAN single point with Bader charges (23 atoms, 180 k-points): 81 s on 4 vCPUs (AMD EPYC)."]}}